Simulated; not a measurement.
{"formula": "BiNi2Te3", "space_group": "C2/m", "property": "plasma frequency and Fermi velocity", "method": {"name": "r²SCAN+rVV10", "program": "The DFT code and BoltzTraP2 26.3.1", "known_error": "In our tests on 28 metals, its plasma frequencies missed the measured ones by 13% in the median and were mostly too high, most of all in the magnets Fe and FeSn, at 1.7 and 2.6 times the measured."}, "notes": ["BoltzTraP2 interpolated the bands from 1574 irreducible k-points. The sums over the Fermi surface are at 300 K, without spin–orbit coupling. The plasma frequency is Drude's, unscreened. All electrons are taken to have one mean free path λ, which isn't calculated. Correlations that make electrons heavier are left out."], "values": {"plasma_frequency_eV": 3.39, "rms_fermi_velocity_1e5_m_per_s": 5.33, "resistivity_times_mean_free_path_1e-16_ohm_m2": 25.4, "lowest_plasma_frequency_eV": 2.43, "highest_plasma_frequency_eV": 4.07, "resistivity_times_mean_free_path_along_best_axis_1e-16_ohm_m2": 18.3, "resistivity_times_mean_free_path_along_worst_axis_1e-16_ohm_m2": 41.7}, "structure": {"cell": {"a": 12.873, "b": 3.85, "c": 12.732, "beta": 117.04}, "sites": [["Bi", "4i", 0.1072, 0, 0.2324], ["Ni", "4i", 0.1254, 0, 0.8841], ["Ni", "4i", 0.3701, 0, 0.6132], ["Te", "4i", 0.1509, 0, 0.5266], ["Te", "4i", 0.3525, 0, 0.9745], ["Te", "4i", 0.4101, 0, 0.2608]], "relaxed_in": "r²SCAN+rVV10", "starting_structure": "a guess, made by putting other elements into another crystal's structure, and relaxing or resizing it with learned potentials"}, "ground_state": {"method": "r²SCAN+rVV10", "program": "dft", "energy_above_hull_meV_per_atom": 0, "magnetic_order": "none"}, "notes_on_the_results": {"notes": ["The plasma frequency is 4.07 eV along b, 3.46 at 16° from the normal to the bc plane and 2.43 at 16° from c, with a root mean square of 3.39. On their own k-mesh, these sums have 0.36 states per eV and atom at the Fermi level.", "The resistivity times λ is 18.3 × 10⁻¹⁶ Ω m² along b, 25.2 at 20° from the normal to the bc plane and 41.7 at 20° from c, with a harmonic mean of 25.4."]}, "run_times": {"this_property": ["r²SCAN+rVV10 single point with band energies, 8 runs (12 atoms, 180 k-points): from 17 s (bands at 82 k-points) to 44 s (bands at 320 k-points) on 16 vCPUs, summing to 4.6 min.", "BoltzTraP2, band interpolation and Boltzmann transport, 4 runs (12 atoms): from 3 s (8 bands, 82 irreducible k-points) to 15 s (8 bands, 1,574 irreducible k-points) on 4 vCPUs (AMD EPYC), summing to 28 s.", "Together these used 75 vCPU-minutes."]}}